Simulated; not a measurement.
{"property": "nucleation of a metal on a surface: a small cluster", "metal": "Ir", "atoms": 3, "substrate": "β-Si₃N₄(0001) with 6.0 Si–H and 6.0 NH per nm²", "series": ["Ir clusters on β-Si₃N₄(0001) with 6.0 Si–H and 6.0 NH per nm², by the number of atoms", "Clusters of 3 atoms on β-Si₃N₄(0001) with 6.0 Si–H and 6.0 NH per nm², by the metal", "Clusters of 3 Ir atoms, by the substrate"], "slab": "The slab was cut from the bulk crystal, with five atomic planes. Its lowest layers are held at the bulk's places, and their cut bonds are capped with H. Its top was annealed with the learned potential PET-MAD-S 1.6, and r²SCAN+rVV10 then chose among several forms. Its cell has 141 atoms. The crystal's own narrow channels run straight through the slab, to its held back.", "method": "Plane-wave PAW DFT, with a dipole correction, a 2×2 k-mesh and 0.03 eV of Gaussian smearing, from which the energies are extrapolated to none. r²SCAN+rVV10 (cutoff 570 eV) chose the structures. PBEsol (510 eV) and rev-vdW-DF2 (510 eV) relaxed those again wherever they give a value, with no wider search. All are on r²SCAN+rVV10's lattice. In the DFT code each final energy had a search for lower electronic states with collinear spins, which doesn't try every magnetic order. There is no spin–orbit, zero-point or thermal term, and no vibrations were calculated. The free atom is in each method's lowest state, which needn't be the real atom's.", "search": "The learned potentials PET-MAD-S v1.6.0 and PET-OMat-S v1.0.0 (with D3) and a third one relaxed 530 random, grown and altered starts, and any that split or came within 4.3 Å of its periodic image was dropped. r²SCAN+rVV10 at 450 eV on a 1×1 k-mesh shifted off Γ began to relax 9 of their low structures, and went on with 3, of which 1 had the full settings. A potential also chose some of the relaxations' steps, but every structure here ends on DFT's own forces (at most 0.06 eV/Å, or 0.08 in the other relaxed methods).", "definitions": "On the learned potentials most of this metal's clusters break bonds of this surface, so flat and heaped ones aren't compared. The energies are of the lowest structure that was met by relaxing clusters onto the surface, and include any reaction, so the binding against free atoms is only a lower bound. A positive binding is a gain.", "known_errors": "This method missed our own marks against measurements. In r²SCAN+rVV10, dimers' binding on metals had a median error of 47% (0.09 eV; always guessing the measured median gives 34%), too strong in 6 of 14, with the right sign in 10 of 11 changes over 0.1 eV. Lone atoms' binding, nearly all on metals, had a median error of 26% (0.53 eV; always guessing the measured median gives 15%), too strong in 21 of 26, with the right sign in 48 of 62 changes over 0.1 eV. Whether the flat cluster of six is the lower gave the observed wetting in 50 of 59 pairs, and wrongly said 'wets' in 9 and 'does not wet' in 0, while guessing that metals alone are wetted gets 50. No nitride, silica or passivated face was among these. A search of twice the effort from another seed, on 5 random pairs of this sort, ended over 0.1 eV lower for 3 of 10 structures and as much higher for 1 (by at most 0.6 eV, or 4% of that one's binding against free atoms).", "doubts": ["Some of these results are doubtful; see the notes after them."], "energies_eV": {"energy per atom over the bulk metal": {"r²SCAN+rVV10": 2.04, "PBEsol": 2.03, "rev-vdW-DF2": 2.06}, "binding per atom, against free atoms": {"r²SCAN+rVV10": 5.54, "PBEsol": 6.35, "rev-vdW-DF2": 5.65}}, "structures_in_r²SCAN+rVV10": {"surface_cell_ang": [[13.16, 0.0], [-6.58, 11.4]], "lowest": {"shape": "planar", "distances_between_neighbours_ang": [2.59, 2.59, 2.59], "each_atom's_nearest_in_the_slab_ang": ["H 1.61, N 2.24, Si 2.25", "H 1.61, N 2.24, Si 2.25", "H 1.61, N 2.24, Si 2.25"], "heights_over_the_clean_slab's_highest_atom_but_H_ang": [1.41, 1.41, 1.41], "slab_bonds_parted": {"H–Si": 3}, "largest_move_of_a_slab_atom_but_H_ang": 0.17, "bader_charge_e": -1.36, "atoms'_Hirshfeld_moments_muB": [0.9, 0.9, 0.9], "moment_of_the_cell_muB": 3.0, "highest_filled_and_lowest_empty_level_on_the_mesh_from_the_vacuum_eV": [-5.26, -4.13], "binding_within_the_cluster_lifted_off_and_frozen_eV": 7.21, "binding_of_that_frozen_cluster_to_the_slab_eV": 9.4, "distance_to_its_periodic_image_ang": 10.7, "atoms_from_its_middle_ang": ["Ir -1.06 1.05 0.00", "Ir 1.44 0.39 0.00", "Ir -0.38 -1.44 0.00"], "nearest_slab_atoms_ang": ["H 0.69 -1.53 1.20", "H 0.98 1.36 1.20", "H -1.66 0.17 1.20", "N -0.26 2.46 -1.55", "N 2.26 -1.01 -1.55", "N -2.00 -1.46 -1.55", "Si 1.06 -2.35 -1.48", "Si 1.50 2.09 -1.48", "Si -2.56 0.26 -1.48", "H -0.47 3.34 -1.07", "H -2.66 -2.07 -1.07", "H 3.13 -1.27 -1.07", "N 1.92 1.37 -3.03", "N 0.23 -2.34 -3.03", "N -2.14 0.98 -3.03", "Si 2.69 -0.16 -3.02", "Si -1.21 2.41 -3.02", "Si -1.49 -2.25 -3.02"]}}, "lone_adatom": {"in_r²SCAN+rVV10": {"each_atom's_nearest_in_the_slab_ang": ["H 1.58, Si 2.21, N 2.29"], "heights_over_the_clean_slab's_highest_atom_but_H_ang": [1.46], "slab_bonds_parted": {"H–Si": 1}, "largest_move_of_a_slab_atom_but_H_ang": 0.11, "bader_charge_e": -0.54, "atoms'_Hirshfeld_moments_muB": [0.9], "moment_of_the_cell_muB": 1.0, "highest_filled_and_lowest_empty_level_on_the_mesh_from_the_vacuum_eV": [-5.08, -3.77]}}, "free_atom's_unpaired_electrons": {"r²SCAN+rVV10": 3.0, "PBEsol": 3.0, "rev-vdW-DF2": 3.0, "HSE06+D3(BJ)": 3.0}, "bulk_metal_cohesive_energy_eV": {"r²SCAN+rVV10": 7.58, "PBEsol": 8.38, "rev-vdW-DF2": 7.71}, "clean_slab_in_r²SCAN+rVV10": {"band_edges_from_the_vacuum_on_a_3x3_mesh_through_Gamma_eV": [-5.17, -0.59]}, "other_runs": "Those of the lone adatom, the clean slab and the other references are in this pair's record of two atoms, and each smaller cluster's in its own.", "notes_on_the_results": {"doubts": ["Where a surface reacts, a wider search often finds a lower lone adatom, and this one has had none. So no binding of a lone adatom, or against one, is given.", "On the learned potentials, bonds of the slab parted under 100% of the clusters of four that were let down on it. Such structures are many, so a lower one may well have been missed, for the lone adatom too."]}, "run_times": ["relaxations with a learned potential, and not DFT, 2 runs (144 atoms): 20 to 24 s each on one shared H100.", "search for a cluster's structures on the learned potential PET-MAD-S v1.6.0 (144 atoms): 1,797 s on 8 vCPUs (Intel Xeon).", "search for a cluster's structures on the learned potential PET-OMat-S v1.0.0 (144 atoms): 1,218 s on 8 vCPUs (Intel Xeon).", "r²SCAN+rVV10 points of a first look at a cluster, in the DFT code, 6 runs (144 atoms): 226 to 420 s each on 8 vCPUs (AMD EPYC 9755, Intel Xeon).", "r²SCAN+rVV10 points of a first look at a cluster (first steps chosen on PET-MAD-S v1.6.0, corrected to them), in the DFT code (144 atoms): 141 s on 8 vCPUs (AMD EPYC).", "r²SCAN+rVV10 points of a first look at a cluster (first steps chosen on PET-OMat-S v1.0.0, corrected to them), in the DFT code, 2 runs (144 atoms): 304 to 360 s each on 8 vCPUs (AMD EPYC 9755).", "r²SCAN+rVV10 points that relax a cluster (first steps chosen on PET-OMat-S v1.0.0, corrected to them), in the DFT code, 2 runs (144 atoms): 81 to 491 s each on 8 vCPUs (AMD EPYC 9755).", "r²SCAN+rVV10 points that relax a cluster (first steps chosen on PET-MAD-S v1.6.0, corrected to them), in the DFT code (144 atoms): 895 s on 8 vCPUs (AMD EPYC 9755).", "r²SCAN+rVV10 points that relax a cluster, with the search for lower states (first steps chosen on PET-OMat-S v1.0.0, corrected to them), in the DFT code (144 atoms): 1,209 s on 16 vCPUs (Intel Xeon).", "PBEsol points that relax a cluster, with the search for lower states (first steps chosen on PET-OMat-S v1.0.0, corrected to them), in the DFT code (144 atoms): 348 s on 16 vCPUs (Intel Xeon).", "rev-vdW-DF2 points that relax a cluster, with the search for lower states (first steps chosen on PET-OMat-S v1.0.0, corrected to them), in the DFT code (144 atoms): 298 s on 16 vCPUs (AMD EPYC).", "r²SCAN+rVV10 single points of a cluster lifted off its slab, with the search for lower states, in the DFT code (3 atoms): 640 s on 8 vCPUs (AMD EPYC 9755)."]}